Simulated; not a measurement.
{"material": "R-3m As(0001) on I-42d CuAlS₂(101)", "family": "metals on semiconductors and insulators", "design": {"substrate": "CuAlS2", "film": "As", "fit": 1}, "method": "One abrupt interface between two stoichiometric slabs in vacuum, at 0 K, with the film strained to the substrate. Indices are on the axes of each space group's standard setting. Each crystal was relaxed beforehand in r²SCAN+rVV10 in VASP. The learned potential PET-MAD ranked its faces and endings, and with D3 chose the arrangement, and but for magnetic metals and some other magnets set the film's thinning and inner displacements and each slab's far face, which DFT holds as they are. r²SCAN+rVV10 in our DFT code (PAW, 480 eV, dipole correction) relaxed up to 6 Å on each side of the interface, and the same atoms of each slab alone, for up to three pairs of endings. The values are those of the pair with the highest work of separation less the cost of its two cuts, which is the potential's less what the bare slabs gain in DFT. Band edges are those of the unstrained bulk crystals in HSE06, plus any spin–orbit shift from r²SCAN in VASP, lined up by the atoms' potentials in each slab's middle, and followed to the interface along any field there.", "check_against_measurements": {"summary": "The barriers were compared with published measurements on 249 pairs, whatever face was measured and with a pair's two barriers related by its measured gap, and were 0.45 eV off for electrons and 0.53 for holes (root mean square), with the largest misses on wide gaps. Their differences between two substrates under one metal beat predicting none, though for electrons only narrowly without the gaps of over 5 eV, but those between two metals on one substrate didn't: they were 0.44 eV off against 0.38, though 70% of those measured at 0.2 eV or more had the right sign. The works were compared with those of 62 pairs, mostly from liquid drops on ceramics or glass and then raised by 28% (the median by which the solid metals' calculated surface energies exceed their liquids' measured surface tensions), and were 0.76 J/m² too high on average, most of all on nitrides, SiC and diamond, and their differences were worse than predicting none (1.04 against 0.54 J/m²). The dipole is unchecked. Where two metals' barriers were calculated to differ by 0.65 eV or more, the measured difference was typically a third of that, so a ranking of metals is the calculation's, and may not hold in real contacts. The 25 electron barriers that were calculated at 0.6 eV or less, with 1.5 eV or more for holes, were 0.5 eV too low on average. About a fifth of the library was added after this comparison: most of its magnets, ordered alloys and semimetals, every crystal of over 24 atoms, and those with Pr, Nd or a noble gas. Eleven electron barriers with those metals, seven of them Cr's, were then 0.77 eV off, or 0.43 without Cr on BN, which was 2.2 eV too low. Three more were stopped unfinished.", "properties": {"electron barrier": {"bar": "missed, with an error in a change of substrate of 0.63 eV, against a bar of 0.40 and 1.31 for predicting no change", "least_change_taken_as_resolved": "0.65 eV"}, "hole barrier": {"bar": "missed, with an error in a change of substrate of 0.80 eV, against a bar of 0.40 and 1.71 for predicting no change", "least_change_taken_as_resolved": "0.8 eV"}}, "failed": {"a barrier's change between two metals on one substrate": "an error of 0.44 eV, against a bar of 0.40 and 0.38 for predicting no change", "work of separation": "an error in a change of 1.04 J/m², against a bar of 0.45 and 0.54 for predicting no change"}}, "known_limit": "Against measurements of liquid metals on crystals with a gap, this method's works of separation did worse than predicting no change. They are those of ideal, clean faces, and can be many times the measured ones, above all on diamond, SiC and nitrides. Our DFT code often warns that a k-mesh, which is shifted off Γ, lacks the crystal's symmetry. For 107 bulk crystals with that warning, the HSE06 gaps were within 0.1 eV of VASP's. Its effect on the slabs is untested.", "warnings": ["Nothing tests how far the two crystals would react in time, or whether this interface could be grown. Other faces, endings or oxygen contents can give very different values."], "caution": "Some of these results are doubtful; see the notes after them.", "substrate": {"formula": "CuAlS2", "space_group": "I-42d", "lattice_lengths_A": [5.277, 5.277, 10.446], "face": "(101)", "cells_in_the_ending": 1, "outer_planes_before_relaxing": "Cu, S at 0.6 Å, Cu at 1.2 Å, S at 1.8 Å", "on_the_relaxed_bare_face": "each element's outermost atom lies at a depth of 0.0 Å for S, 0.5 Å for Cu and 1.9 Å for Al", "hse06_gap_eV": 3.14, "r2scan_rvv10_gap_without_spin_orbit_coupling_eV": 2.24, "spin_orbit_coupling_included": true, "bare_ionisation_energy_eV": 6.24, "bare_electron_affinity_eV": 3.11}, "film": {"formula": "As", "space_group": "R-3m", "lattice_lengths_A": [3.765, 3.765, 10.711], "face": "(0001)", "cells_in_the_ending": 1, "outer_planes_before_relaxing": "As, As at 1.3 Å", "note": "The lattice lengths are the unstrained crystal's, and the bare levels the strained film's.", "bare_work_function_eV": 4.3}, "fit": "8 cells of As(0001) on 3 of CuAlS₂(101), with [10-10] along [11-1], in 92.6 Å² and 160 atoms; the film is strained by −1.5% and −4.2% in the plane and +6.2% along its normal", "values": {"electron_barrier_eV": 1.61, "hole_barrier_eV": 1.52, "work_of_separation_J_per_m2": 0.35, "shortest_distance_across_A": 2.38, "interface_dipole_eV": -0.42}, "standard_errors": {}, "definitions": {"electron_barrier_eV": "The substrate's conduction edge less the Fermi level.", "hole_barrier_eV": "The Fermi level less the substrate's valence edge.", "work_of_separation_J_per_m2": "The energy to part the interface into two relaxed slabs, with the film still strained.", "shortest_distance_across_A": "The shortest distance between an atom of the substrate and one of the film.", "interface_dipole_eV": "How far joining raises the film's levels against the substrate's, from where a common vacuum level puts them."}, "search": ["the learned potential PET-MAD, with D3's dispersion, relaxed 32 placings of 2 pairs of endings, and has a work of separation of 0.39 J/m² for this one", "CuAlS₂ ends, before relaxing and in one cell of its face, in Cu, S at 0.6 Å, Cu at 1.2 Å, S at 1.8 Å", "As ends, before relaxing and in one cell of its face, in As, As at 1.3 Å"], "other_endings": ["in the same DFT with CuAlS₂ ending in S, Al at 0.6 Å, S at 1.1 Å, Al at 1.7 Å, which ranks 0.13 J/m² behind: electron barrier 0.89 eV, hole barrier 2.25 eV, dipole +0.04 eV and work of separation 0.22 J/m², with a bare ionisation energy of 6.51 eV for CuAlS₂ and As–S nearest across (its joined cell's furthest atom, of Al, moved 0.71 Å)"], "bonding": "shortest distance across 2.38 Å (As–Cu, the film's atom first); contacts within 1.17 times their covalent radii and 0.7 Å of both atoms' shortest: As–Cu 3.2 per nm² at 2.38–2.41 Å", "structure": {"cell_A": [[-2.639, 5.852, 0.0], [-13.193, -5.852, 0.0], [0.0, 0.0, 48.0]], "symbols": "S Al S Al S Cu S Cu S Al S Al S Cu S Cu S Al S Al S Cu S Cu S Al S Al S Cu S Cu S Al S Al S Cu S Cu S Al S Al S Cu S Cu S Al S Al S Cu S Cu S Al S Al S Cu S Cu S Al S Al S Cu S Cu S Al S Al S Cu S Cu S Al S Al S Cu S Cu S Al S Al S Cu S Cu As As As As As As As As As As As As As As As As As As As As As As As As As As As As As As As As As As As As As As As As As As As As As As As As As As As As As As As As As As As As As As As As", "substrate_atoms": 96, "positions_from_the_learned_potential_A": [[-9.23, 1.63, 6.96], [-8.33, 3.2, 8.12], [-3.97, 5.18, 7.89], [-5.27, 0.97, 8.6], [-6.5, 2.79, 9.3], [-5.12, 4.57, 9.76], [-9.26, 0.42, 10.42], [-7.96, 2.21, 10.97], [-3.95, 4.0, 11.64], [-5.28, -0.1, 12.19], [-6.56, 1.66, 12.78], [-5.28, 3.42, 13.37], [-3.96, -0.68, 13.93], [-7.92, 1.09, 14.54], [-3.99, 2.85, 15.13], [-5.28, -1.24, 15.72], [-6.6, 0.54, 16.34], [-5.28, 2.28, 16.9], [-6.56, 4.04, 17.49], [-2.64, -0.05, 18.08], [-9.24, 1.7, 18.64], [-7.92, 3.47, 19.26], [-3.98, 5.22, 19.84], [-5.28, 1.16, 20.46], [-6.6, 2.94, 21.05], [-5.26, 4.66, 21.62], [-9.15, 0.58, 22.18], [-7.85, 2.32, 22.85], [-3.92, 4.14, 23.37], [-10.86, 0.26, 23.54], [-6.76, 1.68, 24.63], [-5.17, 3.15, 24.91], [-3.95, 1.63, 6.96], [-3.05, 3.2, 8.12], [-11.89, -0.67, 7.89], [-13.18, -4.88, 8.6], [-14.42, -3.06, 9.3], [-13.04, -1.28, 9.76], [-3.99, 0.42, 10.42], [-2.68, 2.21, 10.97], [-11.86, -1.85, 11.64], [-2.64, 5.75, 12.19], [-1.28, 1.66, 12.78], [-13.19, -2.43, 13.37], [-14.51, -0.68, 13.93], [-2.64, 1.09, 14.54], [-11.91, -3.0, 15.13], [-2.64, 4.61, 15.72], [-1.32, 0.54, 16.34], [-13.19, -3.57, 16.9], [-14.48, -1.81, 17.49], [-13.19, -0.05, 18.08], [-3.96, 1.7, 18.64], [-2.64, 3.47, 19.26], [-11.89, -0.62, 19.84], [-13.2, -4.72, 20.43], [-14.49, -2.92, 21.0], [-13.17, -1.21, 21.61], [-3.86, 0.61, 22.17], [-2.56, 2.38, 22.8], [-11.81, -1.77, 23.34], [-5.55, 0.23, 23.54], [-1.5, 1.82, 24.62], [-12.8, -2.99, 24.92], [-11.87, -4.23, 6.96], [-10.97, -2.65, 8.12], [-6.61, -0.67, 7.89], [-10.54, 0.97, 8.6], [-9.14, -3.06, 9.3], [-7.76, -1.28, 9.76], [-14.54, 0.42, 10.42], [-10.6, -3.64, 10.97], [-6.58, -1.85, 11.64], [-10.55, -0.1, 12.19], [-11.84, 1.66, 12.78], [-7.92, -2.43, 13.37], [-9.24, -0.68, 13.93], [-13.19, 1.09, 14.54], [-9.27, 2.85, 15.13], [-10.55, -1.24, 15.72], [-11.87, 0.54, 16.34], [-10.55, 2.28, 16.9], [-9.2, -1.81, 17.49], [-7.92, -0.05, 18.08], [-11.87, -4.16, 18.64], [-10.55, -2.38, 19.26], [-6.61, -0.61, 19.84], [-10.53, 1.12, 20.45], [-9.2, -2.93, 21.0], [-7.88, -1.2, 21.62], [-14.44, 0.57, 22.15], [-10.48, -3.53, 22.76], [-6.58, -1.77, 23.4], [-0.3, 0.33, 23.57], [-9.48, -4.15, 24.6], [-8.08, -2.48, 24.88], [-9.86, -3.93, 41.04], [-8.65, -2.22, 39.7], [-7.46, -0.46, 36.68], [-9.88, -3.86, 35.35], [-8.67, -2.16, 32.87], [-7.46, -0.44, 31.55], [-9.88, -3.77, 28.37], [-8.58, -2.01, 27.19], [-13.16, -5.39, 41.04], [-11.95, -3.68, 39.7], [-10.76, -1.92, 36.68], [-13.18, -5.33, 35.35], [-11.97, -3.63, 32.87], [-10.76, -1.91, 31.55], [-13.14, -5.25, 28.49], [-12.02, -3.48, 27.12], [-12.83, -1.74, 41.04], [-11.62, -0.02, 39.7], [-10.43, 1.73, 36.68], [-12.85, -1.67, 35.35], [-11.64, 0.03, 32.87], [-10.43, 1.75, 31.54], [-12.88, -1.59, 28.54], [-11.59, 0.06, 27.21], [-3.27, -1.01, 41.04], [-2.06, 0.71, 39.7], [-14.06, -3.39, 36.68], [-3.28, -0.94, 35.35], [-2.07, 0.76, 32.87], [-14.06, -3.37, 31.55], [-3.33, -0.9, 28.73], [-2.15, 0.77, 27.33], [-2.94, 2.65, 41.04], [-14.92, -1.48, 39.7], [-13.73, 0.27, 36.68], [-2.95, 2.72, 35.35], [-14.94, -1.43, 32.87], [-13.73, 0.29, 31.55], [-2.9, 2.83, 28.56], [-14.92, -1.33, 27.14], [-6.56, -2.47, 41.04], [-5.36, -0.75, 39.7], [-4.16, 1.0, 36.68], [-6.58, -2.4, 35.35], [-5.37, -0.7, 32.87], [-4.16, 1.02, 31.55], [-6.58, -2.3, 28.64], [-5.33, -0.64, 27.26], [-6.23, 1.19, 41.04], [-5.03, 2.91, 39.7], [-3.83, 4.66, 36.68], [-6.25, 1.26, 35.35], [-5.04, 2.96, 32.87], [-3.83, 4.68, 31.55], [-6.26, 1.33, 28.5], [-5.01, 3.11, 27.28], [-9.53, -0.27, 41.04], [-8.32, 1.44, 39.7], [-7.13, 3.2, 36.68], [-9.55, -0.21, 35.35], [-8.34, 1.49, 32.87], [-7.14, 3.21, 31.55], [-9.55, -0.15, 28.63], [-8.43, 1.61, 27.28]], "relaxed_positions_A": [[-9.23, 1.63, 6.96], [-8.33, 3.2, 8.12], [-3.97, 5.18, 7.89], [-5.27, 0.97, 8.6], [-6.5, 2.79, 9.3], [-5.12, 4.57, 9.76], [-9.26, 0.42, 10.42], [-7.96, 2.21, 10.97], [-3.95, 4.0, 11.64], [-5.28, -0.1, 12.19], [-6.56, 1.66, 12.78], [-5.28, 3.42, 13.37], [-3.96, -0.68, 13.93], [-7.92, 1.09, 14.54], [-3.99, 2.85, 15.13], [-5.28, -1.24, 15.72], [-6.6, 0.54, 16.34], [-5.28, 2.28, 16.9], [-6.56, 4.04, 17.49], [-2.64, -0.05, 18.08], [-9.24, 1.7, 18.64], [-7.92, 3.47, 19.26], [-3.99, 5.23, 19.85], [-5.28, 1.17, 20.46], [-6.61, 2.95, 21.06], [-5.27, 4.67, 21.63], [-9.13, 0.59, 22.17], [-7.84, 2.33, 22.87], [-3.93, 4.13, 23.4], [-10.83, 0.24, 23.52], [-6.76, 1.68, 24.65], [-5.18, 3.17, 24.99], [-3.95, 1.63, 6.96], [-3.05, 3.2, 8.12], [-11.89, -0.67, 7.89], [-13.18, -4.88, 8.6], [-14.42, -3.06, 9.3], [-13.04, -1.28, 9.76], [-3.99, 0.42, 10.42], [-2.68, 2.21, 10.97], [-11.86, -1.85, 11.64], [-2.64, 5.75, 12.19], [-1.28, 1.66, 12.78], [-13.19, -2.43, 13.37], [-14.51, -0.68, 13.93], [-2.64, 1.09, 14.54], [-11.91, -3.0, 15.13], [-2.64, 4.61, 15.72], [-1.32, 0.54, 16.34], [-13.19, -3.57, 16.9], [-14.48, -1.81, 17.49], [-13.19, -0.05, 18.08], [-3.96, 1.7, 18.64], [-2.64, 3.47, 19.26], [-11.89, -0.62, 19.84], [-13.2, -4.72, 20.44], [-14.51, -2.92, 21.03], [-13.17, -1.21, 21.61], [-3.86, 0.62, 22.18], [-2.56, 2.39, 22.83], [-11.82, -1.78, 23.35], [-5.54, 0.22, 23.54], [-1.49, 1.8, 24.65], [-12.78, -3.01, 24.95], [-11.87, -4.23, 6.96], [-10.97, -2.65, 8.12], [-6.61, -0.67, 7.89], [-10.54, 0.97, 8.6], [-9.14, -3.06, 9.3], [-7.76, -1.28, 9.76], [-14.54, 0.42, 10.42], [-10.6, -3.64, 10.97], [-6.58, -1.85, 11.64], [-10.55, -0.1, 12.19], [-11.84, 1.66, 12.78], [-7.92, -2.43, 13.37], [-9.24, -0.68, 13.93], [-13.19, 1.09, 14.54], [-9.27, 2.85, 15.13], [-10.55, -1.24, 15.72], [-11.87, 0.54, 16.34], [-10.55, 2.28, 16.9], [-9.2, -1.81, 17.49], [-7.92, -0.05, 18.08], [-11.87, -4.16, 18.64], [-10.55, -2.38, 19.26], [-6.61, -0.61, 19.85], [-10.54, 1.13, 20.45], [-9.2, -2.92, 21.0], [-7.88, -1.2, 21.62], [-14.43, 0.58, 22.16], [-10.47, -3.52, 22.77], [-6.6, -1.77, 23.43], [-0.27, 0.31, 23.58], [-9.45, -4.16, 24.6], [-8.1, -2.47, 24.95], [-9.87, -3.97, 40.93], [-8.66, -2.25, 39.59], [-7.46, -0.5, 36.57], [-9.88, -3.9, 35.25], [-8.67, -2.2, 32.77], [-7.47, -0.47, 31.45], [-9.88, -3.78, 28.43], [-8.59, -2.01, 27.26], [-13.16, -5.43, 40.93], [-11.96, -3.71, 39.59], [-10.76, -1.96, 36.57], [-13.18, -5.36, 35.25], [-11.97, -3.66, 32.77], [-10.77, -1.94, 31.45], [-13.14, -5.25, 28.52], [-12.02, -3.48, 27.15], [-12.83, -1.77, 40.93], [-11.63, -0.06, 39.59], [-10.43, 1.7, 36.57], [-12.85, -1.71, 35.25], [-11.64, -0.01, 32.77], [-10.44, 1.72, 31.45], [-12.9, -1.6, 28.57], [-11.6, 0.05, 27.25], [-3.27, -1.04, 40.93], [-2.06, 0.68, 39.59], [-14.06, -3.42, 36.57], [-3.29, -0.97, 35.25], [-2.08, 0.73, 32.77], [-14.06, -3.4, 31.45], [-3.34, -0.9, 28.81], [-2.17, 0.77, 27.39], [-2.94, 2.62, 40.93], [-14.92, -1.52, 39.59], [-13.73, 0.23, 36.57], [-2.96, 2.68, 35.25], [-14.94, -1.47, 32.77], [-13.73, 0.26, 31.45], [-2.9, 2.83, 28.62], [-14.94, -1.34, 27.16], [-6.57, -2.5, 40.93], [-5.36, -0.79, 39.59], [-4.16, 0.97, 36.57], [-6.59, -2.44, 35.25], [-5.38, -0.74, 32.77], [-4.17, 0.99, 31.45], [-6.59, -2.3, 28.7], [-5.34, -0.64, 27.32], [-6.24, 1.15, 40.93], [-5.03, 2.87, 39.59], [-3.84, 4.62, 36.57], [-6.26, 1.22, 35.25], [-5.05, 2.92, 32.77], [-3.84, 4.65, 31.45], [-6.27, 1.33, 28.57], [-5.03, 3.12, 27.37], [-9.54, -0.31, 40.93], [-8.33, 1.41, 39.59], [-7.13, 3.16, 36.57], [-9.55, -0.24, 35.25], [-8.34, 1.46, 32.77], [-7.14, 3.18, 31.45], [-9.57, -0.15, 28.69], [-8.43, 1.6, 27.33]], "largest_force_eV_per_A": 0.024}, "notes_on_the_results": {"warnings": ["As has few states at its Fermi level, which its faces, strain or doping can therefore move, and it's calculated without spin–orbit coupling."]}, "run_times": ["structure search with the learned potential PET-MAD and D3 (160 atoms): 297 s on 16 vCPUs (AMD EPYC).", "r²SCAN+rVV10 potentials and edges of a bulk crystal in our DFT code (8 atoms): 6 s on 16 vCPUs (AMD EPYC).", "HSE06 band edges of a bulk crystal in our DFT code (8 atoms): 15 s on 16 vCPUs (AMD EPYC).", "r²SCAN+rVV10 relaxation of a slab in our DFT code, 5 runs (64 to 160 atoms): 30 to 716 s each on 16 vCPUs (AMD EPYC).", "r²SCAN+rVV10 single point of a slab in our DFT code, 2 runs (160 atoms): 433 to 711 s each on 60 vCPUs (Intel Xeon).", "r²SCAN+rVV10 single point of a slab in our DFT code, 3 runs (64 to 96 atoms): 147 to 301 s each on 16 vCPUs (AMD EPYC)."]}